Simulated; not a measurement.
{"material": "I-43m Pd₁₆S₇(110) on P4₂/mnm NiF₂(100)", "family": "metals on semiconductors and insulators", "design": {"substrate": "NiF2", "film": "Pd16S7", "fit": 1}, "method": "One abrupt interface between two stoichiometric slabs in vacuum, at 0 K, with the film strained to the substrate. Indices are on the axes of each space group's standard setting. Each crystal was relaxed beforehand in r²SCAN+rVV10 in VASP. The learned potential PET-MAD ranked its faces and endings, and with D3 chose the arrangement, and but for magnetic metals and some other magnets set the film's thinning and inner displacements and each slab's far face, which DFT holds as they are. r²SCAN+rVV10 in our DFT code (PAW, 480 eV, dipole correction) relaxed up to 6 Å on each side of the interface, and the same atoms of each slab alone, for up to three pairs of endings. The values are those of the pair with the highest work of separation less the cost of its two cuts, which is the potential's less what the bare slabs gain in DFT. Band edges are those of the unstrained bulk crystals in HSE06, plus any spin–orbit shift from r²SCAN in VASP, lined up by the atoms' potentials in each slab's middle, and followed to the interface along any field there.", "check_against_measurements": {"summary": "The barriers were compared with published measurements on 249 pairs, whatever face was measured and with a pair's two barriers related by its measured gap, and were 0.45 eV off for electrons and 0.53 for holes (root mean square), with the largest misses on wide gaps. Their differences between two substrates under one metal beat predicting none, though for electrons only narrowly without the gaps of over 5 eV, but those between two metals on one substrate didn't: they were 0.44 eV off against 0.38, though 70% of those measured at 0.2 eV or more had the right sign. The works were compared with those of 62 pairs, mostly from liquid drops on ceramics or glass and then raised by 28% (the median by which the solid metals' calculated surface energies exceed their liquids' measured surface tensions), and were 0.76 J/m² too high on average, most of all on nitrides, SiC and diamond, and their differences were worse than predicting none (1.04 against 0.54 J/m²). The dipole is unchecked. Where two metals' barriers were calculated to differ by 0.65 eV or more, the measured difference was typically a third of that, so a ranking of metals is the calculation's, and may not hold in real contacts. The 25 electron barriers that were calculated at 0.6 eV or less, with 1.5 eV or more for holes, were 0.5 eV too low on average. About a fifth of the library was added after this comparison: most of its magnets, ordered alloys and semimetals, every crystal of over 24 atoms, and those with Pr, Nd or a noble gas. Eleven electron barriers with those metals, seven of them Cr's, were then 0.77 eV off, or 0.43 without Cr on BN, which was 2.2 eV too low. Three more were stopped unfinished.", "properties": {"electron barrier": {"bar": "missed, with an error in a change of substrate of 0.63 eV, against a bar of 0.40 and 1.31 for predicting no change", "least_change_taken_as_resolved": "0.65 eV"}, "hole barrier": {"bar": "missed, with an error in a change of substrate of 0.80 eV, against a bar of 0.40 and 1.71 for predicting no change", "least_change_taken_as_resolved": "0.8 eV"}}, "failed": {"a barrier's change between two metals on one substrate": "an error of 0.44 eV, against a bar of 0.40 and 0.38 for predicting no change", "work of separation": "an error in a change of 1.04 J/m², against a bar of 0.45 and 0.54 for predicting no change"}}, "known_limit": "Against measurements of liquid metals on crystals with a gap, this method's works of separation did worse than predicting no change. They are those of ideal, clean faces, and can be many times the measured ones, above all on diamond, SiC and nitrides.", "warnings": ["HSE06 can miss a magnet's gap by over 1 eV. It makes those of iron(III)'s and chromium(III)'s oxides too wide, and those of manganese(II)'s compounds too narrow.", "Nothing tests how far the two crystals would react in time, or whether this interface could be grown. Other faces, endings or oxygen contents can give very different values."], "substrate": {"formula": "NiF2", "space_group": "P4_2/mnm", "lattice_lengths_A": [4.618, 4.618, 3.058], "face": "(100)", "cells_in_the_ending": 1, "outer_planes_before_relaxing": "F, Ni at 0.9 Å, F at 1.8 Å, F at 2.3 Å", "on_the_relaxed_bare_face": "each element's outermost atom lies at a depth of 0.0 Å for F and 1.0 Å for Ni", "space_group_note": "The group is that without the spins. The cell was relaxed in a magnetic order of lower symmetry.", "hse06_gap_eV": 5.99, "r2scan_rvv10_gap_without_spin_orbit_coupling_eV": 3.04, "spin_orbit_coupling_included": false, "bare_ionisation_energy_eV": 9.46, "bare_electron_affinity_eV": 3.47}, "film": {"formula": "Pd16S7", "space_group": "I-43m", "lattice_lengths_A": [8.956, 8.956, 8.956], "face": "(110)", "cells_in_the_ending": 1, "outer_planes_before_relaxing": "Pd₄S₃, Pd₃ at 1.5 Å, PdS at 2.1 Å, Pd₂ at 2.6 Å", "on_the_relaxed_bare_face": "each element's outermost atom lies at a depth of 0.0 Å for S and 0.3 Å for Pd", "note": "The lattice lengths are the unstrained crystal's, and the bare levels the strained film's.", "bare_work_function_eV": 5.38}, "fit": "1 cell of Pd₁₆S₇(110) on 4 of NiF₂(100), with [1-1-1] along [01-2], in 56.5 Å² and 142 atoms; the film is strained by +3.1% and −3.4% in the plane and +0.2% along its normal", "values": {"electron_barrier_eV": 3.24, "hole_barrier_eV": 2.74, "work_of_separation_J_per_m2": 0.81, "shortest_distance_across_A": 2.4, "interface_dipole_eV": -1.33}, "standard_errors": {"work_of_separation_J_per_m2": 0.01, "electron_barrier_eV": 0.44, "hole_barrier_eV": 0.44, "interface_dipole_eV": 0.26, "shortest_distance_across_A": 0.08}, "definitions": {"electron_barrier_eV": "The substrate's conduction edge less the Fermi level.", "hole_barrier_eV": "The Fermi level less the substrate's valence edge.", "work_of_separation_J_per_m2": "The energy to part the interface into two relaxed slabs, with the film still strained.", "shortest_distance_across_A": "The shortest distance between an atom of the substrate and one of the film.", "interface_dipole_eV": "How far joining raises the film's levels against the substrate's, from where a common vacuum level puts them.", "standard_errors": "Rough allowances for tied endings, a field in a slab, charge in r²SCAN's bands or a semimetal's gap on the k-mesh. They aren't statistical, and leave out the method's own error."}, "search": ["the learned potential PET-MAD, with D3's dispersion, relaxed 32 placings of 2 pairs of endings, and has a work of separation of 0.45 J/m² for this one", "NiF₂ ends, before relaxing and in one cell of its face, in F, Ni at 0.9 Å, F at 1.8 Å, F at 2.3 Å", "Pd₁₆S₇ ends, before relaxing and in one cell of its face, in Pd₄S₃, Pd₃ at 1.5 Å, PdS at 2.1 Å, Pd₂ at 2.6 Å", "the potential has no spin, and was given Mg in place of Ni"], "other_endings": ["in the same DFT with Pd₁₆S₇ ending in Pd₃, PdS at 0.6 Å, Pd₂ at 1.1 Å, S₂ at 1.7 Å, which ranks 0.01 J/m² behind: electron barrier 2.36 eV, hole barrier 3.62 eV, dipole −0.81 eV and work of separation 0.79 J/m², with a bare work function of 5.03 eV for Pd₁₆S₇ and Pd–F nearest across (its joined cell's furthest atom, of Pd, moved 0.41 Å)", "another pair of endings ties with the first, in this ranking or in the potential's alone, so its values could have come first"], "bonding": "shortest distance across 2.40 Å (Pd–F, the film's atom first); contacts within 1.17 times their covalent radii and 0.7 Å of both atoms' shortest: S–Ni 3.5 per nm² at 2.44–2.45 Å, Pd–Ni 7.1 per nm² at 2.99–3.02 Å", "magnetism": ["bulk NiF₂ is antiferromagnetic, with 1.7 µB on Ni, which came lowest from 7 collinear starts in VASP's r²SCAN before it was relaxed, by 14 meV for each magnetic atom; longer and non-collinear orders weren't tried, and the real crystal's may differ", "in our DFT code's spheres, which differ from VASP's, its magnetic atoms nearest the interface have 1.6 µB on Ni, against 1.7 µB on Ni at the bare face; inside the slab they have 1.7 µB on Ni", "NiF₂'s cells are counted as magnetic ones, and its slab's moments needn't cancel", "with spins started as in the bulk, the joined cell has −0.4 µB, and its parts 0.0"], "moments_of_the_structures_atoms_bohr_magnetons": [-0.09, -1.67, -0.02, 0.02, 1.69, 0.04, -0.04, -1.7, -0.04, 0.04, 1.7, 0.04, -0.04, -1.7, -0.03, 0.03, 1.7, 0.04, -0.04, -1.7, -0.02, 0.04, 1.63, 0.07, -0.09, -1.67, -0.02, 0.02, 1.69, 0.04, -0.04, -1.7, -0.04, 0.04, 1.7, 0.04, -0.04, -1.7, -0.03, 0.03, 1.7, 0.03, -0.04, -1.7, -0.04, 0.03, 1.64, 0.07, -0.09, -1.67, -0.02, 0.02, 1.69, 0.04, -0.04, -1.7, -0.04, 0.04, 1.7, 0.04, -0.04, -1.7, -0.03, 0.03, 1.7, 0.03, -0.04, -1.7, -0.02, 0.03, 1.63, 0.07, -0.09, -1.67, -0.02, 0.02, 1.69, 0.04, -0.04, -1.7, -0.04, 0.04, 1.7, 0.04, -0.04, -1.7, -0.03, 0.03, 1.7, 0.03, -0.04, -1.7, -0.04, 0.03, 1.64, 0.09, 0.0, 0.0, 0.0, -0.0, -0.0, 0.0, 0.0, -0.0, -0.0, 0.0, 0.0, 0.0, -0.0, -0.0, -0.0, -0.0, -0.0, -0.0, -0.0, -0.0, 0.0, -0.0, 0.0, -0.01, -0.0, -0.0, -0.0, -0.0, -0.01, -0.01, -0.01, -0.01, -0.01, -0.01, -0.01, 0.0, -0.01, -0.01, -0.0, 0.01, 0.01, 0.02, 0.02, -0.0, 0.02, 0.02], "structure": {"cell_A": [[6.116, 4.618, 0.0], [-6.116, 4.618, 0.0], [0.0, 0.0, 44.8]], "symbols": "F Ni F F Ni F F Ni F F Ni F F Ni F F Ni F F Ni F F Ni F F Ni F F Ni F F Ni F F Ni F F Ni F F Ni F F Ni F F Ni F F Ni F F Ni F F Ni F F Ni F F Ni F F Ni F F Ni F F Ni F F Ni F F Ni F F Ni F F Ni F F Ni F F Ni F F Ni F F Ni F Pd Pd Pd S Pd Pd Pd S S Pd Pd Pd S Pd Pd Pd Pd Pd Pd Pd S S S Pd Pd Pd S Pd Pd Pd S S Pd Pd Pd S Pd Pd Pd Pd Pd Pd Pd S S S", "substrate_atoms": 96, "positions_from_the_learned_potential_A": [[-3.06, 6.28, 6.95], [-1.53, 6.87, 7.93], [3.06, 3.32, 8.78], [-1.53, 5.56, 9.37], [3.06, 4.62, 10.25], [4.59, 3.7, 11.13], [-3.06, 6.01, 11.64], [-1.53, 6.93, 12.54], [3.06, 3.22, 13.45], [-1.53, 5.53, 13.93], [3.06, 4.62, 14.84], [4.59, 3.71, 15.76], [-3.06, 6.02, 16.24], [-1.53, 6.93, 17.15], [3.06, 3.22, 18.07], [-1.53, 5.53, 18.55], [3.06, 4.62, 19.46], [4.59, 3.68, 20.34], [-3.06, 5.97, 20.89], [-1.53, 6.91, 21.75], [3.07, 3.29, 22.54], [-1.52, 5.69, 23.3], [-3.07, 4.58, 24.11], [4.59, 3.83, 24.88], [-0.0, 1.66, 6.95], [1.53, 2.25, 7.93], [-0.0, 3.32, 8.78], [-4.59, 5.56, 9.37], [-0.0, 4.62, 10.25], [1.53, 3.7, 11.13], [0.0, 1.39, 11.64], [1.53, 2.31, 12.54], [0.0, 3.22, 13.45], [-4.59, 5.53, 13.93], [-0.0, 4.62, 14.84], [1.53, 3.71, 15.76], [-0.0, 1.4, 16.24], [1.53, 2.31, 17.15], [0.0, 3.22, 18.07], [-4.59, 5.53, 18.55], [0.0, 4.62, 19.46], [1.53, 3.68, 20.33], [-0.01, 1.37, 20.9], [1.53, 2.32, 21.75], [0.03, 3.31, 22.58], [-4.58, 5.66, 23.28], [-0.0, 9.21, 23.95], [1.63, 3.71, 24.9], [-0.0, 6.28, 6.95], [1.53, 6.87, 7.93], [-0.0, 7.94, 8.78], [1.53, 5.56, 9.37], [-0.0, 0.0, 10.25], [-4.59, 3.7, 11.13], [0.0, 6.01, 11.64], [1.53, 6.93, 12.54], [-0.0, 7.84, 13.45], [1.53, 5.53, 13.93], [-0.0, 9.24, 14.84], [-4.59, 3.71, 15.76], [-0.0, 6.02, 16.24], [1.53, 6.93, 17.15], [-0.0, 7.84, 18.07], [1.53, 5.53, 18.55], [0.0, 0.0, 19.46], [-4.59, 3.69, 20.33], [0.01, 5.97, 20.89], [1.53, 6.93, 21.75], [-0.01, 7.91, 22.54], [1.53, 5.66, 23.28], [0.02, 4.57, 24.1], [-4.68, 3.72, 24.9], [3.06, 6.28, 6.95], [-1.53, 2.25, 7.93], [-3.06, 3.32, 8.78], [4.59, 5.56, 9.37], [-3.06, 4.62, 10.25], [-1.53, 3.7, 11.13], [3.06, 6.01, 11.64], [-1.53, 2.31, 12.54], [-3.06, 3.22, 13.45], [4.59, 5.53, 13.93], [-3.06, 4.62, 14.84], [-1.53, 3.71, 15.76], [3.06, 6.02, 16.24], [-1.53, 2.31, 17.15], [-3.06, 3.22, 18.07], [4.59, 5.53, 18.55], [-3.06, 4.62, 19.46], [-1.53, 3.7, 20.34], [3.07, 5.99, 20.9], [-1.53, 2.37, 21.77], [-3.09, 3.31, 22.59], [4.59, 5.68, 23.23], [3.06, 4.59, 23.96], [-1.53, 3.7, 24.77], [-1.49, 6.09, 37.85], [0.97, 4.17, 37.8], [-3.97, 4.16, 37.8], [4.62, 3.8, 37.58], [-1.5, 3.24, 37.16], [-0.04, 0.87, 36.9], [3.16, 5.49, 36.9], [1.59, 7.05, 36.5], [1.53, 2.44, 36.51], [-3.0, 5.59, 35.7], [-0.0, 5.59, 35.68], [-1.5, 7.95, 35.29], [-1.5, 3.96, 35.02], [2.03, 3.92, 34.81], [-5.03, 3.93, 34.8], [-1.51, 1.43, 34.63], [-0.09, 3.61, 33.15], [-2.9, 3.61, 33.15], [0.59, 6.34, 33.14], [-3.6, 6.33, 33.14], [-1.5, 7.17, 33.16], [2.71, 5.49, 33.21], [0.39, 0.9, 33.21], [-1.52, 1.33, 31.72], [-5.05, 4.0, 31.59], [2.06, 3.97, 31.57], [-1.5, 4.0, 31.19], [-1.49, 7.85, 30.98], [0.06, 5.59, 30.51], [-3.05, 5.6, 30.51], [1.47, 2.53, 29.93], [1.64, 7.15, 29.95], [3.13, 5.47, 29.49], [-0.02, 0.85, 29.49], [-1.5, 3.12, 29.02], [4.61, 3.81, 28.74], [-3.93, 4.07, 28.32], [0.92, 4.08, 28.31], [-1.5, 5.88, 28.3], [-0.02, 8.08, 27.01], [3.13, 3.45, 27.01], [0.61, 1.53, 26.93], [2.49, 6.15, 26.93], [-1.51, 2.22, 26.96], [-3.27, 5.69, 26.74], [0.25, 5.69, 26.74]], "relaxed_positions_A": [[-3.06, 6.28, 6.95], [-1.53, 6.87, 7.93], [3.06, 3.32, 8.78], [-1.53, 5.56, 9.37], [3.06, 4.62, 10.25], [4.59, 3.7, 11.13], [-3.06, 6.01, 11.64], [-1.53, 6.93, 12.54], [3.06, 3.22, 13.45], [-1.53, 5.53, 13.93], [3.06, 4.62, 14.84], [4.59, 3.71, 15.76], [-3.06, 6.02, 16.24], [-1.53, 6.93, 17.15], [3.06, 3.22, 18.07], [-1.53, 5.53, 18.55], [3.06, 4.62, 19.46], [4.59, 3.66, 20.33], [-3.06, 5.98, 20.94], [-1.52, 6.94, 21.82], [3.07, 3.36, 22.59], [-1.52, 5.69, 23.39], [-3.06, 4.62, 24.24], [4.59, 3.68, 24.82], [-0.0, 1.66, 6.95], [1.53, 2.25, 7.93], [-0.0, 3.32, 8.78], [-4.59, 5.56, 9.37], [-0.0, 4.62, 10.25], [1.53, 3.7, 11.13], [0.0, 1.39, 11.64], [1.53, 2.31, 12.54], [0.0, 3.22, 13.45], [-4.59, 5.53, 13.93], [0.0, 4.62, 14.84], [1.53, 3.71, 15.76], [0.0, 1.4, 16.24], [1.53, 2.31, 17.15], [0.0, 3.22, 18.07], [-4.59, 5.53, 18.55], [0.0, 4.62, 19.46], [1.53, 3.67, 20.34], [-0.0, 1.37, 20.95], [1.53, 2.34, 21.81], [0.02, 3.37, 22.64], [-4.57, 5.67, 23.37], [0.01, 9.27, 24.08], [1.63, 3.56, 24.89], [-0.0, 6.28, 6.95], [1.53, 6.87, 7.93], [-0.0, 7.94, 8.78], [1.53, 5.56, 9.37], [-0.0, 0.0, 10.25], [-4.59, 3.7, 11.13], [0.0, 6.01, 11.64], [1.53, 6.93, 12.54], [0.0, 7.84, 13.45], [1.53, 5.53, 13.93], [0.0, 9.24, 14.84], [-4.59, 3.71, 15.76], [0.0, 6.02, 16.24], [1.53, 6.93, 17.15], [0.0, 7.84, 18.07], [1.53, 5.53, 18.55], [0.0, 0.0, 19.46], [-4.59, 3.67, 20.34], [0.01, 5.97, 20.94], [1.54, 6.96, 21.81], [0.0, 7.97, 22.6], [1.53, 5.67, 23.36], [0.02, 4.62, 24.24], [-4.68, 3.56, 24.89], [3.06, 6.28, 6.95], [-1.53, 2.25, 7.93], [-3.06, 3.32, 8.78], [4.59, 5.56, 9.37], [-3.06, 4.62, 10.25], [-1.53, 3.7, 11.13], [3.06, 6.01, 11.64], [-1.53, 2.31, 12.54], [-3.06, 3.22, 13.45], [4.59, 5.53, 13.93], [-3.06, 4.62, 14.84], [-1.53, 3.71, 15.76], [3.06, 6.02, 16.24], [-1.53, 2.31, 17.15], [-3.06, 3.22, 18.07], [4.59, 5.53, 18.55], [-3.06, 4.62, 19.46], [-1.53, 3.68, 20.34], [3.07, 5.99, 20.95], [-1.52, 2.38, 21.83], [-3.07, 3.37, 22.64], [4.59, 5.71, 23.35], [3.06, 4.65, 24.08], [-1.52, 3.63, 24.82], [-1.5, 6.04, 37.65], [0.97, 4.13, 37.6], [-3.98, 4.11, 37.6], [4.61, 3.76, 37.38], [-1.5, 3.2, 36.97], [-0.04, 0.83, 36.7], [3.16, 5.44, 36.7], [1.59, 7.01, 36.3], [1.52, 2.39, 36.32], [-3.0, 5.54, 35.5], [-0.0, 5.54, 35.48], [-1.5, 7.9, 35.09], [-1.51, 3.92, 34.82], [2.03, 3.87, 34.61], [-5.03, 3.89, 34.6], [-1.51, 1.39, 34.44], [-0.09, 3.56, 32.95], [-2.91, 3.56, 32.95], [0.59, 6.29, 32.94], [-3.6, 6.29, 32.94], [-1.5, 7.12, 32.96], [2.71, 5.45, 33.01], [0.39, 0.85, 33.01], [-1.52, 1.29, 31.52], [-5.06, 3.96, 31.39], [2.06, 3.92, 31.37], [-1.5, 4.07, 30.99], [-1.5, 7.74, 30.75], [0.12, 5.57, 30.31], [-3.12, 5.58, 30.31], [1.38, 2.49, 29.74], [1.72, 7.12, 29.76], [3.13, 5.37, 29.24], [-0.03, 0.75, 29.24], [-1.51, 3.05, 28.91], [4.61, 3.66, 28.52], [-3.88, 4.03, 28.11], [0.86, 4.03, 28.1], [-1.5, 5.88, 28.11], [0.01, 7.99, 26.82], [3.08, 3.37, 26.82], [0.61, 1.45, 26.66], [2.49, 6.06, 26.66], [-1.51, 2.03, 26.87], [-3.27, 5.6, 26.47], [0.25, 5.6, 26.46]], "largest_force_eV_per_A": 0.064}, "run_times": ["structure search with the learned potential PET-MAD and D3 (142 atoms): 302 s on 16 vCPUs (AMD EPYC).", "r²SCAN+rVV10 potentials and edges of a bulk crystal in our DFT code (6 atoms): 6 s on 16 vCPUs (AMD EPYC).", "HSE06 band edges of a bulk crystal in our DFT code (6 atoms): 16 s on 16 vCPUs (Intel Xeon).", "r²SCAN+rVV10 relaxation of a slab in our DFT code, 5 runs (46 to 142 atoms): 51 to 1,651 s each on 16 vCPUs (AMD EPYC, Intel Xeon).", "r²SCAN+rVV10 single point of a slab in our DFT code, 2 runs (142 atoms): 388 to 406 s each on 60 vCPUs (Intel Xeon).", "r²SCAN+rVV10 single point of a slab in our DFT code, 3 runs (46 to 96 atoms): 38 to 182 s each on 16 vCPUs (AMD EPYC, Intel Xeon)."]}